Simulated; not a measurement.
{"material": "P-4m2 AlGaAs₂(100) [zincblende (110)] on Fm-3m CaF₂(110)", "family": "junctions of semiconductors and insulators", "design": {"substrate": "CaF2", "film": "AlGaAs2", "fit": 1}, "method": "One abrupt interface between two stoichiometric slabs in vacuum, at 0 K, with the film strained to the substrate. Indices are on the axes of each space group's standard setting. Each crystal was relaxed beforehand in r²SCAN+rVV10 in VASP. The learned potential PET-MAD ranked its faces and endings, and with D3 chose the arrangement, and but for magnetic metals and some other magnets set the film's thinning and inner displacements and each slab's far face, which DFT holds as they are. r²SCAN+rVV10 in our DFT code (PAW, 480 eV, dipole correction) relaxed up to 6 Å on each side of the interface, and the same atoms of each slab alone, for up to three pairs of endings. The values are those of the pair with the highest work of separation less the cost of its two cuts, which is the potential's less what the bare slabs gain in DFT. Band edges are those of the unstrained bulk crystals in HSE06, plus any spin–orbit shift from r²SCAN in VASP, lined up by the atoms' potentials in each slab's middle, and followed to the interface along any field there.", "check_against_measurements": {"summary": "The valence offsets were compared with published measurements on 103 pairs, whatever face was measured, and the conduction offsets on 40, many of them derived from measured gaps. They were 0.91 and 0.93 eV off (root mean square). Half of the valence offsets were within 0.38 eV, but 19 missed by over 1 eV, and the worst by 3.9 eV. Sorted afterwards, those with a face that is said to be made neutral by a partly filled plane, or with a warning of a field, did no better than predicting no change, and those with a gap of over 6 eV were about 1.2 eV off. The work and the dipole are unchecked. About a fifth of the library was added after this comparison: most of its magnets, ordered alloys and semimetals, every crystal of over 24 atoms, and those with Pr, Nd or a noble gas.", "properties": {"valence offset": {"bar": "missed, with a mean error in a change of 0.92 eV, against a bar of 0.35 and 1.76 for predicting no change", "least_change_taken_as_resolved": "0.95 eV"}, "conduction offset": {"bar": "missed, with a mean error in a change of 0.70 eV, against a bar of 0.35 and 1.42 for predicting no change", "least_change_taken_as_resolved": "0.95 eV"}}}, "known_limit": "Our DFT code often warns that a k-mesh, which is shifted off Γ, lacks the crystal's symmetry. For 107 bulk crystals with that warning, the HSE06 gaps were within 0.1 eV of VASP's. Its effect on the slabs is untested.", "warnings": ["Under this face, AlGaAs₂'s ordered cell has planes with unlike shares of Ga and Al, where a random alloy's are alike. So its bare levels and the values belong to this ordering and ending, and needn't be the alloy's.", "AlGaAs₂ is a small ordered cell, which stands for a crystal whose mixed atoms are usually disordered. Its gap and band edges may differ from a random one's by a few tenths of an eV.", "Nothing tests how far the two crystals would react in time, or whether this interface could be grown. Other faces, endings or oxygen contents can give very different values."], "substrate": {"formula": "CaF2", "space_group": "Fm-3m", "lattice_lengths_A": [5.427, 5.427, 5.427], "face": "(110)", "cells_in_the_ending": 1, "outer_planes_before_relaxing": "CaF₂, CaF₂ at 1.9 Å", "on_the_relaxed_bare_face": "each element's outermost atom lies at a depth of 0.0 Å for F and 0.2 Å for Ca", "hse06_gap_eV": 9.49, "r2scan_rvv10_gap_without_spin_orbit_coupling_eV": 7.94, "spin_orbit_coupling_included": false, "bare_ionisation_energy_eV": 8.77, "bare_electron_affinity_eV": -0.72}, "film": {"formula": "AlGaAs2", "space_group": "P-4m2", "lattice_lengths_A": [3.996, 3.996, 5.672], "face": "(100)", "cells_in_the_ending": 1, "outer_planes_before_relaxing": "AlAs, GaAs at 2.0 Å", "on_the_relaxed_bare_face": "each element's outermost atom lies at a depth of 0.0 Å for As, 0.7 Å for Al and 2.2 Å for Ga", "note": "The lattice lengths are the unstrained crystal's, and the bare levels the strained film's.", "hse06_gap_eV": 1.75, "r2scan_rvv10_gap_without_spin_orbit_coupling_eV": 1.46, "spin_orbit_coupling_included": true, "bare_ionisation_energy_eV": 5.26, "bare_electron_affinity_eV": 3.51}, "fit": "1 cell of AlGaAs₂(100) on 1 of CaF₂(110), with [010] along [1-10], in 20.8 Å² and 54 atoms; the film is strained by −4.0% and −4.3% in the plane and +2.8% along its normal", "values": {"valence_offset_eV": 6.79, "conduction_offset_eV": -0.95, "work_of_separation_J_per_m2": 1.09, "shortest_distance_across_A": 1.82, "interface_dipole_eV": 3.27, "alignment": "straddling (type I), with the lower conduction edge in AlGaAs₂ and the higher valence edge in AlGaAs₂"}, "standard_errors": {}, "definitions": {"valence_offset_eV": "The film's valence edge less the substrate's.", "conduction_offset_eV": "The film's conduction edge less the substrate's.", "work_of_separation_J_per_m2": "The energy to part the interface into two relaxed slabs, with the film still strained.", "shortest_distance_across_A": "The shortest distance between an atom of the substrate and one of the film.", "interface_dipole_eV": "How far joining raises the film's levels against the substrate's, from where a common vacuum level puts them."}, "search": ["the learned potential PET-MAD, with D3's dispersion, relaxed 32 placings of 2 pairs of endings, and has a work of separation of 1.37 J/m² for this one", "CaF₂ ends, before relaxing and in one cell of its face, in CaF₂, CaF₂ at 1.9 Å", "AlGaAs₂ ends, before relaxing and in one cell of its face, in AlAs, GaAs at 2.0 Å", "AlGaAs₂'s indices are on its ordered cell's axes, and its (100) is the (110) face of its parent zincblende"], "other_endings": ["in the same DFT with AlGaAs₂ ending in GaAs, AlAs at 2.0 Å, which ranks 0.48 J/m² behind: valence offset +6.18 eV, conduction offset −1.57 eV, dipole +2.79 eV and work of separation 0.62 J/m², with a bare ionisation energy of 5.38 eV for AlGaAs₂ and Ga–F nearest across (its joined cell's furthest atom, of F, moved 0.88 Å)"], "bonding": "shortest distance across 1.82 Å (Al–F, the film's atom first); contacts within 1.17 times their covalent radii and 0.7 Å of both atoms' shortest: Al–F 4.8 per nm² at 1.82 Å, As–Ca 4.8 per nm² at 2.90 Å", "structure": {"cell_A": [[3.837, 0.0, 0.0], [0.0, 5.427, 0.0], [0.0, 0.0, 56.0]], "symbols": "Ca F F Ca F F Ca F F Ca F F Ca F F Ca F F Ca F F Ca F F Ca F F Ca F F Ga As Al As Ga As Al As Ga As Al As Ga As Al As Ga As Al As Ga As Al As", "substrate_atoms": 30, "positions_from_the_learned_potential_A": [[1.92, 2.71, 6.84], [0.0, 4.0, 6.66], [0.0, 1.43, 6.65], [0.0, 5.43, 8.51], [1.92, 1.35, 8.62], [1.92, 4.08, 8.62], [1.92, 2.71, 10.54], [0.0, 4.07, 10.5], [0.0, 1.35, 10.5], [0.0, 0.0, 12.43], [1.92, 1.36, 12.43], [1.92, 4.07, 12.43], [1.92, 2.71, 14.35], [0.0, 4.07, 14.35], [0.0, 1.36, 14.35], [0.0, 0.0, 16.27], [1.92, 1.36, 16.27], [1.92, 4.07, 16.27], [1.92, 2.71, 18.19], [0.0, 4.07, 18.19], [0.0, 1.36, 18.19], [3.84, 5.42, 20.05], [1.92, 1.36, 20.23], [1.92, 4.09, 20.09], [1.92, 2.81, 22.0], [0.0, 4.13, 21.96], [0.0, 1.45, 22.44], [0.0, 5.26, 24.07], [1.92, 1.07, 25.06], [1.92, 4.18, 23.75], [3.83, 5.03, 48.6], [1.91, 0.79, 49.35], [1.92, 1.87, 47.13], [3.84, 3.29, 46.96], [3.84, 4.62, 44.92], [1.92, 0.63, 44.99], [1.92, 1.88, 42.91], [3.83, 3.29, 42.91], [3.83, 4.6, 40.85], [1.91, 0.59, 40.85], [1.92, 1.88, 38.8], [3.83, 3.29, 38.8], [3.83, 4.6, 36.75], [1.91, 0.59, 36.75], [1.92, 1.88, 34.69], [3.83, 3.29, 34.69], [3.83, 4.6, 32.64], [1.91, 0.59, 32.64], [1.91, 1.88, 30.57], [3.83, 3.3, 30.6], [3.83, 4.59, 28.53], [1.92, 0.6, 28.54], [1.92, 2.06, 26.57], [3.83, 3.45, 26.41]], "relaxed_positions_A": [[1.92, 2.71, 6.84], [0.0, 4.0, 6.66], [0.0, 1.43, 6.65], [0.0, 5.43, 8.51], [1.92, 1.35, 8.62], [1.92, 4.08, 8.62], [1.92, 2.71, 10.54], [0.0, 4.07, 10.5], [0.0, 1.35, 10.5], [0.0, 0.0, 12.43], [1.92, 1.36, 12.43], [1.92, 4.07, 12.43], [1.92, 2.71, 14.35], [0.0, 4.07, 14.35], [0.0, 1.36, 14.35], [0.0, 0.0, 16.27], [1.92, 1.36, 16.27], [1.92, 4.07, 16.27], [1.92, 2.71, 18.19], [0.0, 4.07, 18.19], [0.0, 1.36, 18.19], [3.84, 5.42, 20.12], [1.92, 1.36, 20.15], [1.92, 4.09, 20.05], [1.92, 2.76, 21.98], [-0.0, 3.98, 21.86], [-0.0, 1.33, 22.26], [-0.0, 5.28, 24.06], [1.92, 1.09, 24.92], [1.92, 4.3, 23.55], [3.83, 5.02, 48.52], [1.92, 0.77, 49.26], [1.92, 1.85, 47.05], [3.84, 3.28, 46.88], [3.84, 4.61, 44.84], [1.92, 0.62, 44.91], [1.92, 1.87, 42.82], [3.84, 3.27, 42.82], [3.83, 4.58, 40.77], [1.92, 0.58, 40.77], [1.92, 1.87, 38.72], [3.84, 3.27, 38.72], [3.83, 4.58, 36.66], [1.92, 0.58, 36.66], [1.92, 1.87, 34.61], [3.84, 3.27, 34.61], [3.83, 4.58, 32.56], [1.92, 0.58, 32.56], [1.92, 1.86, 30.49], [3.84, 3.29, 30.5], [3.84, 4.56, 28.43], [1.92, 0.58, 28.42], [1.92, 2.04, 26.47], [3.84, 3.42, 26.28]], "largest_force_eV_per_A": 0.033}, "run_times": ["structure search with the learned potential PET-MAD and D3 (54 atoms): 102 s on 16 vCPUs (Intel Xeon).", "r²SCAN+rVV10 potentials and edges of a bulk crystal in our DFT code, 2 runs (3 to 4 atoms): 7 to 9 s each on 16 vCPUs (Intel Xeon).", "HSE06 band edges of a bulk crystal in our DFT code, 2 runs (3 to 4 atoms): 5 to 9 s each on 16 vCPUs (AMD EPYC, Intel Xeon).", "r²SCAN+rVV10 relaxation of a slab in our DFT code, 2 runs (54 atoms): 390 to 804 s each on 16 vCPUs (AMD EPYC).", "r²SCAN+rVV10 single point of a slab in our DFT code, 5 runs (24 to 54 atoms): 10 to 60 s each on 16 vCPUs (AMD EPYC, Intel Xeon).", "r²SCAN+rVV10 relaxation of a slab in our DFT code, 3 runs (24 to 30 atoms): 21 to 28 s each on 16 vCPUs (AMD EPYC)."]}